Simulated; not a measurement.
{"series": "Defects between the sites in diamond, at the charge 0", "what_changes": "the guest", "about": "These values are gathered from the members' own records, and the series may have further members that aren't given here. A pair of members is compared in the methods that have both. The methods disagree on it if two put it in opposite orders, each by more than any stated margin, and it's otherwise too close to tell if one is within that margin. Signs are counted likewise. A percentage is null where the mean size is within the margin. Agreement between methods doesn't show that they're right.", "quantities": [{"quantity": "the relaxation volume, in Å³", "methods_and_checks": ["Plane-wave PAW DFT, from supercells' stresses, with each method on its own lattice. Against measurements, and as a share of their mean size, HSE06 missed the volumes of 12 dopants in Si, Ge, GaAs and diamond by 20% on average, the pressure shifts of 16 levels in Si, Ge, GaAs and InP by 19%, and the traceless dipoles of 6 defects in Si and diamond by 26%, with every clear sign right. Most of those levels' shifts are largely the band's own. No other host was checked, and so no oxide or nitride."], "members": [{"member": "an interstitial B", "note": "The search had doubts of its own about this state, such as a rearranged host or a poor fit to a point charge.", "HSE06": 11.3, "DD-r²SCAN": 11.4, "r²SCAN": 11.7}, {"member": "an interstitial C", "HSE06": 10.5, "DD-r²SCAN": 10.6, "r²SCAN": 10.8}, {"member": "an interstitial H", "HSE06": 4.9, "DD-r²SCAN": 4.9, "r²SCAN": 5.0, "HSEsol": 4.8}, {"member": "an interstitial N", "HSE06": 9.7, "DD-r²SCAN": 9.8, "r²SCAN": 10.1}, {"member": "an interstitial O", "HSE06": 9.6, "DD-r²SCAN": 9.8, "r²SCAN": 10.0}], "agreement": {"margin": 0.7, "all methods": {"on_each_member's_sign": {"agree": 5, "disagree": 0}, "on_each_pair's_order": {"agree": 8, "disagree": 0, "too_close_to_tell": 2}}, "DD-r²SCAN against HSE06": {"on_each_member's_sign": {"agree": 5, "disagree": 0}, "on_each_pair's_order": {"agree": 9, "disagree": 0, "too_close_to_tell": 1}, "mean_difference": 0.1, "mean_absolute_difference_as_percent_of_the_mean_size": 1.1, "mean_absolute_difference_in_changes_between_members_as_percent_of_their_mean_size": 2.9}, "r²SCAN against HSE06": {"on_each_member's_sign": {"agree": 5, "disagree": 0}, "on_each_pair's_order": {"agree": 8, "disagree": 0, "too_close_to_tell": 2}, "mean_difference": 0.32, "mean_absolute_difference_as_percent_of_the_mean_size": 3.5, "mean_absolute_difference_in_changes_between_members_as_percent_of_their_mean_size": 5.1}}}]}